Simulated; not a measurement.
{"formula": "CoTa4S8", "space_group": "P6_3/mmc", "property": "orbital make-up of the electronic states", "method": {"name": "r²SCAN, with Löwdin's projections of the states", "program": "our DFT code", "known_error": "In our tests on 61 crystals, our DFT code and VASP agreed within 0.05 eV on a centre and 1 point on a share nine times in ten, but another choice of orbitals often changes a share by 10 to 60% of itself, and typically moves a centre by 0.1 eV, or by 0.3 for an early metal's d and 0.7 for a metal's p."}, "notes": ["Our DFT code projects the states on free atoms' orbitals, made orthogonal by Löwdin's method, and our own script averages over energy, so counts and shares are approximate.", "A shell's centre is the mean energy of the middle 80% of its filled states, over all its element's atoms, and its marks are the means around their 10% and 90% points. Its count includes its share of the bonds, so a formally empty shell has one too.", "Energies are from the Fermi level, and states are counted down to −12 eV, or −17 for Ta 5d and S 3p. A shell may have gaps between its marks, so its centre is a mean and needn't be a level. Weight in a distant band can pull a mark far out, and the centre too.", "Densities of states are of both spins, and are converged to about 5%, except beside narrow peaks and in dips. Those at the Fermi level are averaged over about 0.1 eV, so beside a steep edge they take in its tail.", "The rest of the states lies in shells that aren't named, such as most elements' outer s, or in no orbital, as between the atoms. Most metals' empty p shells aren't projected on, so their neighbours' counts and shares take in part of that weight.", "These states are calculated without spin–orbit coupling, which would split Ta 5d.", "The remaining notes are on the crystal's structure and ground state.", "Without a U, r²SCAN can turn an insulating sulfide or selenide with moments into a metal, as r²SCAN did GaV₄S₈ in our tests, though most such metals had no gap in HSE06 either.", "r²SCAN can give a metal moments that are too large, or that the real one lacks, and can choose the wrong order."], "structure": {"cell": {"a": 6.661, "c": 12.021}, "sites": [["Co", "2a", 0, 0, 0], ["Ta", "2b", 0, 0, 0.25], ["Ta", "6h", 0.4929, 0.9858, 0.25], ["S", "4f", "1/3", "2/3", 0.1168], ["S", "12k", 0.1673, 0.3346, 0.6218]], "relaxed_in": "r²SCAN", "starting_structure": "a guess, made by putting other elements into another crystal's structure, and relaxing or resizing it with learned potentials"}, "values": {"filled_shells": {"Co 3d": {"electrons_per_atom": 7.6, "centre_eV": -2.29, "lower_mark_eV": -4.9, "upper_mark_eV": -0.8}, "Ta 5d": {"electrons_per_atom": 3.9, "centre_eV": null, "lower_mark_eV": null, "upper_mark_eV": -0.4}, "S 3p": {"electrons_per_atom": 4.5, "centre_eV": -3.91, "lower_mark_eV": -6.1, "upper_mark_eV": -1.8}}, "states_at_the_fermi_level_per_eV_per_atom": 0.3, "mean_states_per_eV_per_atom_in_ranges_from_the_fermi_level": {"−1.5 to 0 eV": 0.53, "−0.3 to 0 eV": 0.42, "0 to 0.3 eV": 0.28, "0 to 1.5 eV": 0.16}, "shares_at_the_fermi_level_percent": {"Ta 5d": 64, "S 3p": 22, "Co 3d": 8, "the rest": 6}, "states_at_the_fermi_level_per_eV_per_atom_of_its_element": {"Co 3d": 0.31, "Ta 5d": 0.62, "S 3p": 0.11}}, "ground_state": {"method": "r²SCAN", "program": "our DFT code", "energy_above_hull_meV_per_atom": 0, "magnetic_order": "antiferromagnetic"}, "notes_on_the_results": {"notes": ["Part of Ta 5d lies far down, among the s bands, which pull its lower mark down to −9.9 eV, and can pull its centre too, which comes out at −3.35 eV, so neither is given as a value.", "Within 1.5 eV of the Fermi level the density of states, per eV and atom and averaged over about 0.1 eV, is highest (0.75) at −0.35 eV. It stays above half of that from −1.53 to −0.12 eV, which reaches beyond those 1.5 eV. Within 1.5 eV of the Fermi level it is lowest (0.015) at +1.30 eV."]}, "run_times": {"this_property": ["Our DFT code, r²SCAN single point with density of states (26 atoms, 108 k-points, 864-point k-mesh for the density of states, spin-polarised): 2.0 min on 16 vCPUs (AMD EPYC)."]}}